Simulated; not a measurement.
{"series": "Wet etching by HF₂⁻, with 3 further water molecules: Si(NH₂)₃ bound to N", "what_changes": "the group that leaves", "about": "These values are gathered from the members' own records, and the series may have further members that aren't given here. A pair of members is compared in the methods that have both. The methods disagree on it if two put it in opposite orders, each by more than any stated margin, and it's otherwise too close to tell if one is within that margin. Signs are counted likewise. A percentage is null where the mean size is within the margin. Agreement between methods doesn't show that they're right.", "quantities": [{"quantity": "the free-energy barrier at 25 °C, in kJ/mol, as the largest rise from the separate reactants, their complex or an intermediate", "methods_and_checks": ["Each cluster is a free molecule, whose name gives the bond that breaks after a dash, or as atoms 1 and 2 of its SMILES, and one step's rate isn't a film's etch rate. The functionals' values are def2-TZVPD single points by PySCF 2.15.1, in SMD water unless another continuum is named, on B3LYP-D4's structures, which a learned potential proposed, and with B3LYP-D4's vibrations. Any CCSD(T) is Psi4 1.11's DLPNO, with MP2's correction to the basis limit and ωB97M-V's solvation. The separate reactants are the cluster alone, and the etchant with its waters, each at 1 mol/L but for water, which is pure. Every method's barrier is along the path whose top is the lowest found by ωB97M-V, though it may start from a minimum beside that path, and every method's highest free energy is on that same path, which needn't be the lowest by the other methods. These calculations missed their check against measurements. ωB97M-V's barriers are 13 kJ/mol (17%) off on average for molecules in water, and order 49 of 53 clearly different pairs rightly, but its differences are about as far off as the measured ones are large. Against films' etch rates it's 27 kJ/mol (30%) off for Si, Ge and their compounds, and 44 (54%) too low for metals' oxides. It orders only 24 of 35 clear pairs of films rightly, and wrongly makes nitride faster than silica in dilute HF, and Ge slower than Si in H₂O₂."]}, {"quantity": "the path's highest free energy above the separate reactants at 25 °C, in kJ/mol", "methods_and_checks": ["Each cluster is a free molecule, whose name gives the bond that breaks after a dash, or as atoms 1 and 2 of its SMILES, and one step's rate isn't a film's etch rate. The functionals' values are def2-TZVPD single points by PySCF 2.15.1, in SMD water unless another continuum is named, on B3LYP-D4's structures, which a learned potential proposed, and with B3LYP-D4's vibrations. Any CCSD(T) is Psi4 1.11's DLPNO, with MP2's correction to the basis limit and ωB97M-V's solvation. The separate reactants are the cluster alone, and the etchant with its waters, each at 1 mol/L but for water, which is pure. Every method's barrier is along the path whose top is the lowest found by ωB97M-V, though it may start from a minimum beside that path, and every method's highest free energy is on that same path, which needn't be the lowest by the other methods. These calculations missed their check against measurements. ωB97M-V's barriers are 13 kJ/mol (17%) off on average for molecules in water, and order 49 of 53 clearly different pairs rightly, but its differences are about as far off as the measured ones are large. Against films' etch rates it's 27 kJ/mol (30%) off for Si, Ge and their compounds, and 44 (54%) too low for metals' oxides. It orders only 24 of 35 clear pairs of films rightly, and wrongly makes nitride faster than silica in dilute HF, and Ge slower than Si in H₂O₂."], "members": [{"member": "Si(NH₂)₃–NH₂", "ωB97M-V": 41.7, "PBE0-D3(BJ)": 41.7, "r²SCAN-D4": 31.6, "LC-ωPBE-D3(BJ)": 42.9, "CCSD(T)": 50.6, "ωB97M-V in C-PCM": 55.3}, {"member": "Si(NH₂)₃–NHSiH₃", "ωB97M-V": 50.3, "PBE0-D3(BJ)": 42.3, "r²SCAN-D4": 31.2, "LC-ωPBE-D3(BJ)": 47.6, "CCSD(T)": 58.0, "ωB97M-V in C-PCM": 62.1}, {"member": "Si(NH₂)₃–N(SiH₃)₂", "ωB97M-V": 87.6, "PBE0-D3(BJ)": 79.8, "r²SCAN-D4": 67.8, "LC-ωPBE-D3(BJ)": 95.6, "CCSD(T)": 92.6}, {"member": "Si(NH₂)₃–NHSi(NH₂)₃", "ωB97M-V": 38.6, "PBE0-D3(BJ)": 34.5, "r²SCAN-D4": 25.2, "LC-ωPBE-D3(BJ)": 34.9, "ωB97M-V in C-PCM": 50.4}, {"member": "Si(NH₂)₃–NHSi(OH)₃", "ωB97M-V": 31.6, "PBE0-D3(BJ)": 28.6, "r²SCAN-D4": 17.7, "LC-ωPBE-D3(BJ)": 32.9, "ωB97M-V in C-PCM": 39.1}, {"member": "Si(NH₂)₃–NHSiF₃", "ωB97M-V": 54.9, "PBE0-D3(BJ)": 53.6, "r²SCAN-D4": 44.3, "LC-ωPBE-D3(BJ)": 58.2, "ωB97M-V in C-PCM": 65.3}, {"member": "Si(NH₂)₃–NHSi(CH₃)₃", "ωB97M-V": 40.6, "PBE0-D3(BJ)": 40.9, "r²SCAN-D4": 31.2, "LC-ωPBE-D3(BJ)": 40.4, "ωB97M-V in C-PCM": 58.9}, {"member": "Si(NH₂)₃–N(CH₃)₂", "ωB97M-V": 30.7, "PBE0-D3(BJ)": 37.5, "r²SCAN-D4": 22.9, "LC-ωPBE-D3(BJ)": 34.5, "ωB97M-V in C-PCM": 45.8}, {"member": "Si(NH₂)₃–N(CH₃)SiH₃", "ωB97M-V": 53.1, "PBE0-D3(BJ)": 50.1, "r²SCAN-D4": 37.2, "LC-ωPBE-D3(BJ)": 52.7, "ωB97M-V in C-PCM": 68.0}, {"member": "Si(NH₂)₃–NHBH₂", "ωB97M-V": 69.9, "PBE0-D3(BJ)": 63.5, "r²SCAN-D4": 54.7, "LC-ωPBE-D3(BJ)": 68.9, "ωB97M-V in C-PCM": 80.4}]}]}